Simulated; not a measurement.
{"series": "Thermal ALD from Rh(acac)(CO)2 and CH3OH", "what_changes": "the film or its face", "about": "These values are gathered from the members' own records, and the series may have further members that aren't given here. A pair of members is compared in the methods that have both. The methods disagree on it if two put it in opposite orders, each by more than any stated margin, and it's otherwise too close to tell if one is within that margin. Signs are counted likewise. A percentage is null where the mean size is within the margin. Agreement between methods doesn't show that they're right.", "quantities": [{"quantity": "the lowest temperature at which one dose of the precursor by itself leaves a C atom a nm² in broken ligands, in K", "methods_and_checks": ["Our own mean-field simulations of thermal ALD on one face of the film, every 25 °C from 50 to 650 °C, with rate constants from plane-wave DFT: rev-vdW-DF2's structures and vibrations, and each functional's single points. Doses are 10 Pa of the precursor for 2 s and 100 Pa of each co-reactant for 10 s. optB88-vdW is close kin to rev-vdW-DF2, and RPBE has no dispersion, which can give a molecule a false barrier to landing. The model has only the film's own surface and buries free carbon only where a quantity says so, so it can miss the decomposition that ends a real window. It assumes that by-products never return, so that an uphill cycle can run, that a dose of Si or B limits itself, and that just one layer of a compound film can react in a cycle, and mixes freely. It also assumes that H and a co-reactant's own species don't crowd the precursor's, though in DFT's layers they do. Many windows rest on that, so a note gives rev-vdW-DF2's value with shared crowding where it differs. Each cycle has its own list of steps, whose choice can change a carbon-bearing precursor's growth hundreds of times, and decide whether there is any. A full layer can jam, since a step's products need their whole size in it, which can give a false lack of growth. Growth can be very sensitive to those sizes: making one residue 7% smaller cut one cycle's a hundredfold, and giving fragments that differ only in H their own sizes, in place of one, moved some onsets by over 200 K, in several functionals alike. Growth counts as the film's where it's near its composition, the precursor doesn't go on depositing with its residues, and no one foreign solid stays favoured, with over one atom a nm² of its foreign elements on the face, through all the doses (in unlimited growth, the precursor's) of the last cycle, or of most of the last ones where they swing. One usually is after some dose, so a real film may be impure. Growth doesn't count as self-limited where a longer dose of the precursor, or of a co-reactant with Al or Zn, was found to raise the deposit steeply, to several layers. All four functionals put every checked deposition from a halide, a carbonyl or RuO4 too far uphill, by about half of its enthalpy's mean size, so a lack of growth, or etching, may be false even where they agree. This model missed our pass mark against published processes (70% of each outcome right, and temperatures within 50 K, better than guessing their median and 75% in order). So did an earlier version, whose cases guided its changes. It ran at its own doses, on flat faces, and is fitted to no case, but wasn't built blind to any. Growth counted, self-limited or not, at any temperature that the paper tried, unless one foreign solid stayed favoured. The figures are rev-vdW-DF2's. Its new cases are too few for a pass. Of 6 processes that grew the metal, it grew it in 3, but all of those are just old cases with one more dose. In 6 that grew an oxide or a nitride, it grew no metal, but nothing else either. For 7 precursors, its temperatures of decomposition were a mean 219 K from the published ones (42% of the absolute temperature; +162 K with its sign), or 120 K (23%; +40 K) if their carbon can become graphite, against 85 K for guessing their median. Many of the published ones are only upper bounds, and one is disputed. On the old cases, which are no test of the changes, it grew the metal in 19 of the 24 that did (RPBE in 4, and rev-vdW-DF2 in 2 if every adsorbate crowds every other), and wrongly in 3 of the 11 that didn't. It was off by 78 K (16%; +58 K) in 18 lowest reported temperatures of growth, against 47 K for guessing, and by 267 K (50%; +255 K) in 8 of decomposition, or 126 K (24%; +37 K) with graphite, against 86 K. Temperatures outside 50 to 650 °C count as those ends, and without graphite 9 of the 15 precursors didn't decompose below 650 °C. Most of the processes that grew the metal burn the ligands of Ru, Rh or Ir, and none confirms the model's growth from a chloride, or of a silicide or an aluminide. The model also missed our pass mark on published processes for Co, Cu, Ni, Pt, W and four nitrides, with no silicide or aluminide among them. They were listed beforehand, but the model was then changed after runs on closely related cycles, and a few weren't calculated. In rev-vdW-DF2 it grew the metal in 13 of 15 that did (7 if every adsorbate crowds every other, and 4 in RPBE), though two of those were only a Cu precursor's own decomposition. The count stayed at 13 until more of nitrogen's steps were added, which made it 14, but that came after these results had been seen, so the gain is no test. It grew the metal in just 2 of 12 more that had been set aside as poorer tests. It grew a conducting nitride in 2 of 10 that did, and only from 450 °C. Of 28 that gave an oxide, another nitride or nothing, it wrongly grew the conductor in 11 (4 with that crowding), and nothing in 14. With O₂ or O₃ as the only co-reactant, all 12 processes of Co, Cu, Ni and W really gave oxides, but it gave the metal in 7. It was off by a mean 122 K (23% of the absolute temperature; +89 K with its sign) in 11 lowest reported temperatures of growth, most of all on the nitrides, against 79 K for guessing their median. In 11 temperatures of decomposition, many only bounds and none on Cu or Ni, it was off by 264 K (51%; +264 K), or 135 K (26%; +84 K) with graphite, against 66 K. Those figures count as 650 °C the 2 that didn't grow below that, and the 7 that didn't decompose (1 with graphite)."], "members": [{"member": "Rh(100)", "note": "Perhaps lower in rev-vdW-DF2, r²SCAN+rVV10, optB88-vdW and RPBE. The precursor's carbon has no sink in the model's main runs, so any that stays shuts the face, and limits the growth by assumption. A lack of deposition by the precursor alone, or a window's upper end, is therefore no sign that it's stable. In the other limit, if its carbon can also become graphite with no barrier, which may be too easy, the precursor alone first goes on depositing at 125 °C in rev-vdW-DF2. Only bare C atoms and chains become graphite, so any other fragments can jam the face, and delay that by over 100 K. Near or below the simulated amounts of C*, DFT's layers rebuild the face or react, so their saturation is unsure, and a real face may go on reacting.", "rev-vdW-DF2": 323.0, "r²SCAN+rVV10": 323.0, "optB88-vdW": 323.0, "RPBE": 323.0}, {"member": "Rh(111)", "note": "Perhaps lower in rev-vdW-DF2, r²SCAN+rVV10, optB88-vdW and RPBE. The precursor's carbon has no sink in the model's main runs, so any that stays shuts the face, and limits the growth by assumption. A lack of deposition by the precursor alone, or a window's upper end, is therefore no sign that it's stable. In the other limit, if its carbon can also become graphite with no barrier, which may be too easy, the precursor alone first goes on depositing at 150 °C in rev-vdW-DF2. Only bare C atoms and chains become graphite, so any other fragments can jam the face, and delay that by over 100 K. Near or below the simulated amounts of CHC*, DFT's layers rebuild the face or react, so their saturation is unsure, and a real face may go on reacting.", "rev-vdW-DF2": 323.0, "r²SCAN+rVV10": 323.0, "optB88-vdW": 323.0, "RPBE": 323.0}, {"member": "Rh(211)", "note": "Perhaps lower in rev-vdW-DF2, r²SCAN+rVV10, optB88-vdW and RPBE. In the model all sites are alike, and each fragment and top has the best place that was found, so on this face every site can act as the step's edge, and the terraces have no paths of their own. As the precursor lands, a ligand already lets go of much of its hold on the metal, so its binding includes that, and its first barriers aren't those of the whole molecule. Whether a search finds such a form is partly chance, and can make similar precursors' binding differ by over 2 eV. The precursor's carbon has no sink in the model's main runs, so any that stays shuts the face, and limits the growth by assumption. A lack of deposition by the precursor alone, or a window's upper end, is therefore no sign that it's stable. In the other limit, if its carbon can also become graphite with no barrier, which may be too easy, the precursor alone first goes on depositing at 125 °C in rev-vdW-DF2. Only bare C atoms and chains become graphite, so any other fragments can jam the face, and delay that by over 100 K. Near or below the simulated amounts of C*, DFT's layers rebuild the face or react, so their saturation is unsure, and a real face may go on reacting.", "rev-vdW-DF2": 323.0, "r²SCAN+rVV10": 323.0, "optB88-vdW": 323.0, "RPBE": 323.0}], "agreement": {"margin": 25.0, "all methods but RPBE": {"on_each_member's_sign": {"agree": 3, "disagree": 0}, "on_each_pair's_order": {"agree": 0, "disagree": 0, "too_close_to_tell": 3}}, "all methods": {"on_each_member's_sign": {"agree": 3, "disagree": 0}, "on_each_pair's_order": {"agree": 0, "disagree": 0, "too_close_to_tell": 3}}, "r²SCAN+rVV10 against rev-vdW-DF2": {"on_each_member's_sign": {"agree": 3, "disagree": 0}, "on_each_pair's_order": {"agree": 0, "disagree": 0, "too_close_to_tell": 3}, "mean_difference": 0.0, "mean_absolute_difference_as_percent_of_the_mean_size": 0.0, "mean_absolute_difference_in_changes_between_members_as_percent_of_their_mean_size": null}, "optB88-vdW against rev-vdW-DF2": {"on_each_member's_sign": {"agree": 3, "disagree": 0}, "on_each_pair's_order": {"agree": 0, "disagree": 0, "too_close_to_tell": 3}, "mean_difference": 0.0, "mean_absolute_difference_as_percent_of_the_mean_size": 0.0, "mean_absolute_difference_in_changes_between_members_as_percent_of_their_mean_size": null}, "RPBE against rev-vdW-DF2": {"on_each_member's_sign": {"agree": 3, "disagree": 0}, "on_each_pair's_order": {"agree": 0, "disagree": 0, "too_close_to_tell": 3}, "mean_difference": 0.0, "mean_absolute_difference_as_percent_of_the_mean_size": 0.0, "mean_absolute_difference_in_changes_between_members_as_percent_of_their_mean_size": null}}}, {"quantity": "the lowest temperature at which the precursor by itself goes on depositing if its carbon can also become graphite with no barrier, in K", "methods_and_checks": ["Our own mean-field simulations of thermal ALD on one face of the film, every 25 °C from 50 to 650 °C, with rate constants from plane-wave DFT: rev-vdW-DF2's structures and vibrations, and each functional's single points. Doses are 10 Pa of the precursor for 2 s and 100 Pa of each co-reactant for 10 s. optB88-vdW is close kin to rev-vdW-DF2, and RPBE has no dispersion, which can give a molecule a false barrier to landing. The model has only the film's own surface and buries free carbon only where a quantity says so, so it can miss the decomposition that ends a real window. It assumes that by-products never return, so that an uphill cycle can run, that a dose of Si or B limits itself, and that just one layer of a compound film can react in a cycle, and mixes freely. It also assumes that H and a co-reactant's own species don't crowd the precursor's, though in DFT's layers they do. Many windows rest on that, so a note gives rev-vdW-DF2's value with shared crowding where it differs. Each cycle has its own list of steps, whose choice can change a carbon-bearing precursor's growth hundreds of times, and decide whether there is any. A full layer can jam, since a step's products need their whole size in it, which can give a false lack of growth. Growth can be very sensitive to those sizes: making one residue 7% smaller cut one cycle's a hundredfold, and giving fragments that differ only in H their own sizes, in place of one, moved some onsets by over 200 K, in several functionals alike. Growth counts as the film's where it's near its composition, the precursor doesn't go on depositing with its residues, and no one foreign solid stays favoured, with over one atom a nm² of its foreign elements on the face, through all the doses (in unlimited growth, the precursor's) of the last cycle, or of most of the last ones where they swing. One usually is after some dose, so a real film may be impure. Growth doesn't count as self-limited where a longer dose of the precursor, or of a co-reactant with Al or Zn, was found to raise the deposit steeply, to several layers. All four functionals put every checked deposition from a halide, a carbonyl or RuO4 too far uphill, by about half of its enthalpy's mean size, so a lack of growth, or etching, may be false even where they agree. This model missed our pass mark against published processes (70% of each outcome right, and temperatures within 50 K, better than guessing their median and 75% in order). So did an earlier version, whose cases guided its changes. It ran at its own doses, on flat faces, and is fitted to no case, but wasn't built blind to any. Growth counted, self-limited or not, at any temperature that the paper tried, unless one foreign solid stayed favoured. The figures are rev-vdW-DF2's. Its new cases are too few for a pass. Of 6 processes that grew the metal, it grew it in 3, but all of those are just old cases with one more dose. In 6 that grew an oxide or a nitride, it grew no metal, but nothing else either. For 7 precursors, its temperatures of decomposition were a mean 219 K from the published ones (42% of the absolute temperature; +162 K with its sign), or 120 K (23%; +40 K) if their carbon can become graphite, against 85 K for guessing their median. Many of the published ones are only upper bounds, and one is disputed. On the old cases, which are no test of the changes, it grew the metal in 19 of the 24 that did (RPBE in 4, and rev-vdW-DF2 in 2 if every adsorbate crowds every other), and wrongly in 3 of the 11 that didn't. It was off by 78 K (16%; +58 K) in 18 lowest reported temperatures of growth, against 47 K for guessing, and by 267 K (50%; +255 K) in 8 of decomposition, or 126 K (24%; +37 K) with graphite, against 86 K. Temperatures outside 50 to 650 °C count as those ends, and without graphite 9 of the 15 precursors didn't decompose below 650 °C. Most of the processes that grew the metal burn the ligands of Ru, Rh or Ir, and none confirms the model's growth from a chloride, or of a silicide or an aluminide. The model also missed our pass mark on published processes for Co, Cu, Ni, Pt, W and four nitrides, with no silicide or aluminide among them. They were listed beforehand, but the model was then changed after runs on closely related cycles, and a few weren't calculated. In rev-vdW-DF2 it grew the metal in 13 of 15 that did (7 if every adsorbate crowds every other, and 4 in RPBE), though two of those were only a Cu precursor's own decomposition. The count stayed at 13 until more of nitrogen's steps were added, which made it 14, but that came after these results had been seen, so the gain is no test. It grew the metal in just 2 of 12 more that had been set aside as poorer tests. It grew a conducting nitride in 2 of 10 that did, and only from 450 °C. Of 28 that gave an oxide, another nitride or nothing, it wrongly grew the conductor in 11 (4 with that crowding), and nothing in 14. With O₂ or O₃ as the only co-reactant, all 12 processes of Co, Cu, Ni and W really gave oxides, but it gave the metal in 7. It was off by a mean 122 K (23% of the absolute temperature; +89 K with its sign) in 11 lowest reported temperatures of growth, most of all on the nitrides, against 79 K for guessing their median. In 11 temperatures of decomposition, many only bounds and none on Cu or Ni, it was off by 264 K (51%; +264 K), or 135 K (26%; +84 K) with graphite, against 66 K. Those figures count as 650 °C the 2 that didn't grow below that, and the 7 that didn't decompose (1 with graphite)."], "members": [{"member": "Rh(100)", "note": "The precursor's carbon has no sink in the model's main runs, so any that stays shuts the face, and limits the growth by assumption. A lack of deposition by the precursor alone, or a window's upper end, is therefore no sign that it's stable. In the other limit, if its carbon can also become graphite with no barrier, which may be too easy, the precursor alone first goes on depositing at 125 °C in rev-vdW-DF2. Only bare C atoms and chains become graphite, so any other fragments can jam the face, and delay that by over 100 K. Near or below the simulated amounts of C*, DFT's layers rebuild the face or react, so their saturation is unsure, and a real face may go on reacting.", "rev-vdW-DF2": 398.0, "r²SCAN+rVV10": 448.0, "optB88-vdW": 448.0, "RPBE": 398.0}, {"member": "Rh(111)", "note": "The precursor's carbon has no sink in the model's main runs, so any that stays shuts the face, and limits the growth by assumption. A lack of deposition by the precursor alone, or a window's upper end, is therefore no sign that it's stable. In the other limit, if its carbon can also become graphite with no barrier, which may be too easy, the precursor alone first goes on depositing at 150 °C in rev-vdW-DF2. Only bare C atoms and chains become graphite, so any other fragments can jam the face, and delay that by over 100 K. Near or below the simulated amounts of CHC*, DFT's layers rebuild the face or react, so their saturation is unsure, and a real face may go on reacting.", "rev-vdW-DF2": 423.0, "r²SCAN+rVV10": 448.0, "optB88-vdW": 423.0, "RPBE": 423.0}, {"member": "Rh(211)", "note": "In the model all sites are alike, and each fragment and top has the best place that was found, so on this face every site can act as the step's edge, and the terraces have no paths of their own. As the precursor lands, a ligand already lets go of much of its hold on the metal, so its binding includes that, and its first barriers aren't those of the whole molecule. Whether a search finds such a form is partly chance, and can make similar precursors' binding differ by over 2 eV. The precursor's carbon has no sink in the model's main runs, so any that stays shuts the face, and limits the growth by assumption. A lack of deposition by the precursor alone, or a window's upper end, is therefore no sign that it's stable. In the other limit, if its carbon can also become graphite with no barrier, which may be too easy, the precursor alone first goes on depositing at 125 °C in rev-vdW-DF2. Only bare C atoms and chains become graphite, so any other fragments can jam the face, and delay that by over 100 K. Near or below the simulated amounts of C*, DFT's layers rebuild the face or react, so their saturation is unsure, and a real face may go on reacting.", "rev-vdW-DF2": 398.0, "r²SCAN+rVV10": 423.0, "optB88-vdW": 423.0, "RPBE": 398.0}], "agreement": {"margin": 25.0, "all methods but RPBE": {"on_each_member's_sign": {"agree": 3, "disagree": 0}, "on_each_pair's_order": {"agree": 0, "disagree": 0, "too_close_to_tell": 3}}, "all methods": {"on_each_member's_sign": {"agree": 3, "disagree": 0}, "on_each_pair's_order": {"agree": 0, "disagree": 0, "too_close_to_tell": 3}}, "r²SCAN+rVV10 against rev-vdW-DF2": {"on_each_member's_sign": {"agree": 3, "disagree": 0}, "on_each_pair's_order": {"agree": 0, "disagree": 0, "too_close_to_tell": 3}, "mean_difference": 33.3, "mean_absolute_difference_as_percent_of_the_mean_size": 8.2, "mean_absolute_difference_in_changes_between_members_as_percent_of_their_mean_size": null}, "optB88-vdW against rev-vdW-DF2": {"on_each_member's_sign": {"agree": 3, "disagree": 0}, "on_each_pair's_order": {"agree": 0, "disagree": 0, "too_close_to_tell": 3}, "mean_difference": 25.0, "mean_absolute_difference_as_percent_of_the_mean_size": 6.2, "mean_absolute_difference_in_changes_between_members_as_percent_of_their_mean_size": null}, "RPBE against rev-vdW-DF2": {"on_each_member's_sign": {"agree": 3, "disagree": 0}, "on_each_pair's_order": {"agree": 0, "disagree": 0, "too_close_to_tell": 3}, "mean_difference": 0.0, "mean_absolute_difference_as_percent_of_the_mean_size": 0.0, "mean_absolute_difference_in_changes_between_members_as_percent_of_their_mean_size": null}}}, {"quantity": "the width of the film's window of self-limited growth up to 400 °C, in K (25 for each temperature in it)", "methods_and_checks": ["Our own mean-field simulations of thermal ALD on one face of the film, every 25 °C from 50 to 650 °C, with rate constants from plane-wave DFT: rev-vdW-DF2's structures and vibrations, and each functional's single points. Doses are 10 Pa of the precursor for 2 s and 100 Pa of each co-reactant for 10 s. optB88-vdW is close kin to rev-vdW-DF2, and RPBE has no dispersion, which can give a molecule a false barrier to landing. The model has only the film's own surface and buries free carbon only where a quantity says so, so it can miss the decomposition that ends a real window. It assumes that by-products never return, so that an uphill cycle can run, that a dose of Si or B limits itself, and that just one layer of a compound film can react in a cycle, and mixes freely. It also assumes that H and a co-reactant's own species don't crowd the precursor's, though in DFT's layers they do. Many windows rest on that, so a note gives rev-vdW-DF2's value with shared crowding where it differs. Each cycle has its own list of steps, whose choice can change a carbon-bearing precursor's growth hundreds of times, and decide whether there is any. A full layer can jam, since a step's products need their whole size in it, which can give a false lack of growth. Growth can be very sensitive to those sizes: making one residue 7% smaller cut one cycle's a hundredfold, and giving fragments that differ only in H their own sizes, in place of one, moved some onsets by over 200 K, in several functionals alike. Growth counts as the film's where it's near its composition, the precursor doesn't go on depositing with its residues, and no one foreign solid stays favoured, with over one atom a nm² of its foreign elements on the face, through all the doses (in unlimited growth, the precursor's) of the last cycle, or of most of the last ones where they swing. One usually is after some dose, so a real film may be impure. Growth doesn't count as self-limited where a longer dose of the precursor, or of a co-reactant with Al or Zn, was found to raise the deposit steeply, to several layers. All four functionals put every checked deposition from a halide, a carbonyl or RuO4 too far uphill, by about half of its enthalpy's mean size, so a lack of growth, or etching, may be false even where they agree. This model missed our pass mark against published processes (70% of each outcome right, and temperatures within 50 K, better than guessing their median and 75% in order). So did an earlier version, whose cases guided its changes. It ran at its own doses, on flat faces, and is fitted to no case, but wasn't built blind to any. Growth counted, self-limited or not, at any temperature that the paper tried, unless one foreign solid stayed favoured. The figures are rev-vdW-DF2's. Its new cases are too few for a pass. Of 6 processes that grew the metal, it grew it in 3, but all of those are just old cases with one more dose. In 6 that grew an oxide or a nitride, it grew no metal, but nothing else either. For 7 precursors, its temperatures of decomposition were a mean 219 K from the published ones (42% of the absolute temperature; +162 K with its sign), or 120 K (23%; +40 K) if their carbon can become graphite, against 85 K for guessing their median. Many of the published ones are only upper bounds, and one is disputed. On the old cases, which are no test of the changes, it grew the metal in 19 of the 24 that did (RPBE in 4, and rev-vdW-DF2 in 2 if every adsorbate crowds every other), and wrongly in 3 of the 11 that didn't. It was off by 78 K (16%; +58 K) in 18 lowest reported temperatures of growth, against 47 K for guessing, and by 267 K (50%; +255 K) in 8 of decomposition, or 126 K (24%; +37 K) with graphite, against 86 K. Temperatures outside 50 to 650 °C count as those ends, and without graphite 9 of the 15 precursors didn't decompose below 650 °C. Most of the processes that grew the metal burn the ligands of Ru, Rh or Ir, and none confirms the model's growth from a chloride, or of a silicide or an aluminide. The model also missed our pass mark on published processes for Co, Cu, Ni, Pt, W and four nitrides, with no silicide or aluminide among them. They were listed beforehand, but the model was then changed after runs on closely related cycles, and a few weren't calculated. In rev-vdW-DF2 it grew the metal in 13 of 15 that did (7 if every adsorbate crowds every other, and 4 in RPBE), though two of those were only a Cu precursor's own decomposition. The count stayed at 13 until more of nitrogen's steps were added, which made it 14, but that came after these results had been seen, so the gain is no test. It grew the metal in just 2 of 12 more that had been set aside as poorer tests. It grew a conducting nitride in 2 of 10 that did, and only from 450 °C. Of 28 that gave an oxide, another nitride or nothing, it wrongly grew the conductor in 11 (4 with that crowding), and nothing in 14. With O₂ or O₃ as the only co-reactant, all 12 processes of Co, Cu, Ni and W really gave oxides, but it gave the metal in 7. It was off by a mean 122 K (23% of the absolute temperature; +89 K with its sign) in 11 lowest reported temperatures of growth, most of all on the nitrides, against 79 K for guessing their median. In 11 temperatures of decomposition, many only bounds and none on Cu or Ni, it was off by 264 K (51%; +264 K), or 135 K (26%; +84 K) with graphite, against 66 K. Those figures count as 650 °C the 2 that didn't grow below that, and the 7 that didn't decompose (1 with graphite)."], "members": [{"member": "Rh(100)", "note": "The precursor's carbon has no sink in the model's main runs, so any that stays shuts the face, and limits the growth by assumption. A lack of deposition by the precursor alone, or a window's upper end, is therefore no sign that it's stable. In the other limit, if its carbon can also become graphite with no barrier, which may be too easy, the precursor alone first goes on depositing at 125 °C in rev-vdW-DF2. Only bare C atoms and chains become graphite, so any other fragments can jam the face, and delay that by over 100 K. Near or below the simulated amounts of C*, DFT's layers rebuild the face or react, so their saturation is unsure, and a real face may go on reacting.", "rev-vdW-DF2": 0.0, "r²SCAN+rVV10": 0.0, "optB88-vdW": 0.0, "RPBE": 0.0}, {"member": "Rh(111)", "note": "The precursor's carbon has no sink in the model's main runs, so any that stays shuts the face, and limits the growth by assumption. A lack of deposition by the precursor alone, or a window's upper end, is therefore no sign that it's stable. In the other limit, if its carbon can also become graphite with no barrier, which may be too easy, the precursor alone first goes on depositing at 150 °C in rev-vdW-DF2. Only bare C atoms and chains become graphite, so any other fragments can jam the face, and delay that by over 100 K. Near or below the simulated amounts of CHC*, DFT's layers rebuild the face or react, so their saturation is unsure, and a real face may go on reacting.", "rev-vdW-DF2": 0.0, "r²SCAN+rVV10": 0.0, "optB88-vdW": 0.0, "RPBE": 0.0}, {"member": "Rh(211)", "note": "In the model all sites are alike, and each fragment and top has the best place that was found, so on this face every site can act as the step's edge, and the terraces have no paths of their own. As the precursor lands, a ligand already lets go of much of its hold on the metal, so its binding includes that, and its first barriers aren't those of the whole molecule. Whether a search finds such a form is partly chance, and can make similar precursors' binding differ by over 2 eV. The precursor's carbon has no sink in the model's main runs, so any that stays shuts the face, and limits the growth by assumption. A lack of deposition by the precursor alone, or a window's upper end, is therefore no sign that it's stable. In the other limit, if its carbon can also become graphite with no barrier, which may be too easy, the precursor alone first goes on depositing at 125 °C in rev-vdW-DF2. Only bare C atoms and chains become graphite, so any other fragments can jam the face, and delay that by over 100 K. Near or below the simulated amounts of C*, DFT's layers rebuild the face or react, so their saturation is unsure, and a real face may go on reacting.", "rev-vdW-DF2": 0.0, "r²SCAN+rVV10": 0.0, "optB88-vdW": 0.0, "RPBE": 0.0}], "agreement": {"margin": 25.0, "all methods but RPBE": {"on_each_member's_sign": {"agree": 0, "disagree": 0, "too_close_to_tell": 3}, "on_each_pair's_order": {"agree": 0, "disagree": 0, "too_close_to_tell": 3}}, "all methods": {"on_each_member's_sign": {"agree": 0, "disagree": 0, "too_close_to_tell": 3}, "on_each_pair's_order": {"agree": 0, "disagree": 0, "too_close_to_tell": 3}}, "r²SCAN+rVV10 against rev-vdW-DF2": {"on_each_member's_sign": {"agree": 0, "disagree": 0, "too_close_to_tell": 3}, "on_each_pair's_order": {"agree": 0, "disagree": 0, "too_close_to_tell": 3}, "mean_difference": 0.0, "mean_absolute_difference_as_percent_of_the_mean_size": null, "mean_absolute_difference_in_changes_between_members_as_percent_of_their_mean_size": null}, "optB88-vdW against rev-vdW-DF2": {"on_each_member's_sign": {"agree": 0, "disagree": 0, "too_close_to_tell": 3}, "on_each_pair's_order": {"agree": 0, "disagree": 0, "too_close_to_tell": 3}, "mean_difference": 0.0, "mean_absolute_difference_as_percent_of_the_mean_size": null, "mean_absolute_difference_in_changes_between_members_as_percent_of_their_mean_size": null}, "RPBE against rev-vdW-DF2": {"on_each_member's_sign": {"agree": 0, "disagree": 0, "too_close_to_tell": 3}, "on_each_pair's_order": {"agree": 0, "disagree": 0, "too_close_to_tell": 3}, "mean_difference": 0.0, "mean_absolute_difference_as_percent_of_the_mean_size": null, "mean_absolute_difference_in_changes_between_members_as_percent_of_their_mean_size": null}}}]}